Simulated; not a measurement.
{"formula": "Ca3GaBi3", "space_group": "Pnma", "property": "Bader charges", "method": {"name": "r²SCAN+rVV10, with Bader's analysis of the density", "program": "our DFT code", "known_error": "In our tests on over 100 crystals, our DFT code's and VASP's mean charges of an element differed by 0.01 e in the median, and by about 0.3 e at most, in perchlorates, where our DFT code's match a calculation with all the electrons."}, "notes": ["Sites are numbered by element in the order of the structure's list, and are given only where an element's atoms differ by 0.05 e or more.", "A Bader charge is not an oxidation state: in a salt it's usually smaller, and in an alloy it also counts how the atoms share the space.", "Our own script averages the atoms' charges, and gives any maximum of the density on a bond between two like atoms of a non-metal or metalloid to those atoms.", "Electrons between the atoms, as in an electride, count as an atom's unless the density has a maximum there.", "The values leave out spin–orbit coupling."], "caution": "The crystal's structure or ground state is in some doubt; see the notes after the results.", "values": {"mean_charges_e": {"Ca": 1.39, "Ga": 0.04, "Bi": -1.4}, "charges_of_unlike_sites_e": {"Bi1": -1.26, "Bi2": -1.5, "Bi3": -1.45}, "mean_basin_volumes_Å3": {"Ca": 15.7, "Ga": 22.0, "Bi": 48.7}}, "structure": {"cell": {"a": 13.031, "b": 4.565, "c": 14.464}, "sites": [["Ca", "4c", 0.0531, 0.25, 0.1152], ["Ca", "4c", 0.2754, 0.25, 0.2734], ["Ca", "4c", 0.3541, 0.25, 0.9953], ["Ga", "4c", 0.0724, 0.25, 0.7039], ["Bi", "4c", 0.0421, 0.25, 0.3493], ["Bi", "4c", 0.1201, 0.25, 0.8947], ["Bi", "4c", 0.2614, 0.25, 0.6114]], "relaxed_in": "r²SCAN+rVV10", "starting_structure": "a guess, made by putting other elements into another crystal's structure, and relaxing or resizing it with learned potentials"}, "ground_state": {"method": "r²SCAN+rVV10", "program": "our DFT code", "energy_above_hull_meV_per_atom": 7, "magnetic_order": "none"}, "notes_on_the_results": {"notes": ["The remaining notes are on the crystal's structure and ground state.", "The ground state's bands, in r²SCAN+rVV10, touch or overlap only slightly, and that functional can close a real gap.", "Spin–orbit coupling takes the ground state's density of states at the Fermi level from 0.04 to 0.08 per eV per atom."]}, "run_times": {"this_property": ["Our DFT code, r²SCAN+rVV10 single point with Bader charges (28 atoms, 108 k-points): 53 s on 16 vCPUs (Intel Xeon)."]}}